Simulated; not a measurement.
{"property": "local vibrational modes of a defect", "host": "4H-SiC", "formula": "SiC", "defect": "F on a site of C", "symbol": "F_C", "charge": "0", "space_group_of_the_host": "P6_3mc", "series": ["Local modes of an atom on a site of C in 4H-SiC", "Local modes of F_C in 4H-SiC, by charge", "Local modes of F_C(0) across hosts"], "method": "Every value is calculated by DFT, and not measured, in the plane-wave PAW program VASP 6.6.1, and is in the meta-GGA r²SCAN unless it's under another method's name. The cell has 96 sites, on the lattice of r²SCAN in our DFT code, with one mean-value k-point, a cutoff of 500 eV and the PAW files C_GW_new, F_GW_new and Si. Each run began with a rough one in PBEsol. The form and spin that it starts from were the lowest at this charge in HSE06, in a search of many sites, shapes and spins in our DFT code, on an earlier build, in which this charge is stable for some Fermi levels. That leaves out states whose carrier spreads into the host's bands. Such a search misses a lower form in about 4% of cases. r²SCAN relaxed that start, and moved the light atom (F#1) by ±0.02 Å along three axes. The other force constants began as the perfect supercell's in r²SCAN, with guessed springs for new bonds. Those that a local mode needs were then calculated, by further moves along it, until at least 95% of it lay along calculated moves. That analysis is by our own code. To compare methods, the screened hybrid HSE06 and the GGAs PBEsol and RPBE were each set to relax the defect in that cell, and to move it there along the highest of those modes, up to three (only the highest of a degenerate set), allowing for a small change in their shape. All keep that one lattice. Each method's own would change its values. There is no dispersion term, spin–orbit coupling, temperature or zero-point expansion of the lattice.", "lab_check": "For modes of heavier atoms, r²SCAN passed a check against 45 measured lines in semiconductors, with none in an oxide. It found no mode for one. Its harmonic values of the rest were 2.0% off on average and 9% at worst, and its changes between defects in one host were 8% off, with the right sign in 269 of the 270 that were over 3%. HSE06 was about 2% off, and PBEsol and RPBE 3 to 4% too low. Over both H and heavier atoms, 45 isotope shifts were 4.6% off. Most of the measured lines were read in abstracts, reviews and tables, and no mode in a gap of the host's bands was among them.", "known_error": "In 95 defects in oxides, nitrides and other crystals with wide gaps, a cell of about twice this size changed local modes by 0.5% on average and 2.6% at most, but for one that relaxed otherwise. A 2×2×2 k-mesh changed those of about 120 defects by 0.2% on average and 3% at most. Harder PAW files at 950 eV changed 115 defects' modes by 0.5% on average and 7% at most. Moving every atom changed three defects' by at most 0.2%. A mode near a band's edge can count as local in one cell and not in another, and one can be missed if it's weakly localised, above all in a gap, or if it lies mostly on a displaced neighbour. Under 1,000 cm⁻¹ HSE06's values, which come from its forces, are now and then rough. ", "definitions": "A local mode here lies outside the perfect crystal's phonon bands (over 1% above their top, or in a gap and 2.5% clear of them), and has at least 30% of its kinetic energy on the light atoms and their neighbours. The defect's other atoms may have modes of their own, which are given apart, and only where they were calculated and lie over 2% above the bands. The point group is that of the atoms within about 3 Å of the defect, to 0.05 Å. Modes that it makes degenerate are given as one, at their mean, since the cell's shape and its k-points can split them, and can lower the point group too. Wavenumbers are harmonic unless they're called anharmonic, and are for each element's commonest isotope. Whether a mode shows in infrared absorption or Raman scattering isn't calculated. A light atom's force constants and own wavenumbers are with every other atom held, along its three principal axes, and aren't lines of a spectrum. Its quartiles are those of the wavenumbers among which its kinetic energy along that axis is shared once all atoms move. Inside the host's bands these are rough, since they rest mostly on the perfect crystal's force constants, and are no sharp lines. A small v is a vacancy.", "notes": ["PBEsol has no values, as by our test it relaxed to another structure, or put the unpaired electrons elsewhere."], "structure_in_r²SCAN": {"shape": "One F lies 0.83 Å from a 4-fold site of C, with 1 Si at 1.65 Å.", "point_group": "Cs", "atoms_Å": {"F#1": "0.000 0.000 0.000", "Si#2": "0.411 -0.236 -1.584", "C#3": "1.994 -1.153 -1.879", "Si#4": "-1.486 0.855 1.383"}, "largest_force_left_eV/Å": 0.004}, "electrons_in_r²SCAN": {"net_spin_μB": 1, "moments_in_the_atoms'_spheres_μB": {"Si#4": 0.16}, "least_gap_within_one_spin_at_the_k_point_eV": 0.89, "energies_of_other_net_spins_above_it_unrelaxed_eV": {"3 μB": 2.28}}, "top_of_the_host's_phonon_bands_in_r²SCAN": "956 cm⁻¹, from the force constants of a perfect cell of 160 sites. Those lack the long-range field of the longest longitudinal optical waves, which may lie higher, or in a gap. Without that field a gap among the optical bands can also close, and a mode in it then isn't listed.", "local_modes": [{"r²SCAN_wavenumber_cm⁻¹": 678, "degeneracy": 1, "lies": "in the gap between the host's phonon bands, from 627 to 740 cm⁻¹", "motion": "It mainly stretches Si#2–F#1.", "shares_of_its_kinetic_energy": {"F#1": 0.38, "Si#2": 0.36, "C#3": 0.06}, "moves_for_a_longest_of_1": {"F#1": "-0.19 0.11 0.97", "Si#2": "0.11 -0.07 -0.79", "C#3": "0.25 -0.14 -0.42", "Si#4": "-0.03 0.02 0.14"}, "changes_of_bonds_with_those_moves": {"F#1–Si#2": 1.8}, "direction_of_F#1's_move": "13° from the c axis", "isotopes_in_r²SCAN": [{"change": "³⁰Si in place of ²⁸Si at Si#2", "wavenumber_cm⁻¹": 669, "shift_cm⁻¹": -8.4}], "by_method_cm⁻¹": {"r²SCAN": 678, "HSE06": 682, "RPBE": 603, "r²SCAN with harder PAW files at 950 eV": 674}, "methods'_range_as_%_of_their_mean": 12.1}], "light_atoms_in_r²SCAN": [{"atom": "F#1", "neighbours_Å": {"Si#2": 1.654}, "principal_axes": [{"axis": "-0.09 0.06 0.99", "force_constant_eV/Å²": 20.2, "own_wavenumber_cm⁻¹": 538, "quartiles_cm⁻¹": [290, 570, 680]}, {"axis": "0.87 -0.49 0.11", "force_constant_eV/Å²": 4.92, "own_wavenumber_cm⁻¹": 265, "quartiles_cm⁻¹": [180, 230, 290]}, {"axis": "0.49 0.87 0.00", "force_constant_eV/Å²": 3.93, "own_wavenumber_cm⁻¹": 237, "quartiles_cm⁻¹": [180, 180, 210]}]}], "bonds_by_method_Å": {"F#1–Si#2": {"r²SCAN": 1.654, "HSE06": 1.652, "RPBE": 1.697, "r²SCAN with harder PAW files at 950 eV": 1.659}}, "host_crystal": {"primitive_cell_Å": ["3.0779 0.0000 0.0000", "-1.5390 2.6655 0.0000", "0.0000 0.0000 10.0772"], "supercell_matrices": {"96 sites": [[4, 2, 0], [-2, 2, 0], [1, 2, 1]]}}, "run_times": ["r²SCAN relaxation, force constants and local modes, in VASP, in the small cell (96 atoms): 2,271 s on 16 vCPUs (AMD EPYC).", "HSE06 relaxation and displacements, in VASP, in the small cell (96 atoms): 1,399 s on 32 vCPUs (AMD EPYC).", "PBEsol relaxation and displacements, in VASP, in the small cell (96 atoms): 862 s on 16 vCPUs (AMD EPYC).", "RPBE relaxation and displacements, in VASP, in the small cell (96 atoms): 567 s on 16 vCPUs (Intel Xeon).", "r²SCAN relaxation and displacements, in VASP, in the small cell, with harder PAW files at 950 eV (96 atoms): 6,900 s on 16 vCPUs (AMD EPYC).", "r²SCAN single point at another spin, in VASP, in the small cell (96 atoms): 176 s on 16 vCPUs (AMD EPYC)."]}